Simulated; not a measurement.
{"material": "R-3 La₄Ti₃O₁₂(0001) on P4₂/mnm SnO₂(101)", "family": "junctions of semiconductors and insulators", "design": {"substrate": "SnO2", "film": "La4Ti3O12", "fit": 1}, "method": "One abrupt interface between two stoichiometric slabs in vacuum, at 0 K, with the film strained to the substrate. Indices are on the axes of each space group's standard setting. Each crystal was relaxed beforehand in r²SCAN+rVV10 in VASP. The learned potential PET-MAD ranked its faces and endings, and with D3 chose the arrangement, and but for magnetic metals and some other magnets set the film's thinning and inner displacements and each slab's far face, which DFT holds as they are. r²SCAN+rVV10 in our DFT code (PAW, 480 eV, dipole correction) relaxed up to 6 Å on each side of the interface, and the same atoms of each slab alone, for up to three pairs of endings. The values are those of the pair with the highest work of separation less the cost of its two cuts, which is the potential's less what the bare slabs gain in DFT. Band edges are those of the unstrained bulk crystals in HSE06, plus any spin–orbit shift from r²SCAN in VASP, lined up by the atoms' potentials in each slab's middle, and followed to the interface along any field there.", "check_against_measurements": {"summary": "The valence offsets were compared with published measurements on 103 pairs, whatever face was measured, and the conduction offsets on 40, many of them derived from measured gaps. They were 0.91 and 0.93 eV off (root mean square). Half of the valence offsets were within 0.38 eV, but 19 missed by over 1 eV, and the worst by 3.9 eV. Sorted afterwards, those with a face that is said to be made neutral by a partly filled plane, or with a warning of a field, did no better than predicting no change, and those with a gap of over 6 eV were about 1.2 eV off. The work and the dipole are unchecked. About a fifth of the library was added after this comparison: most of its magnets, ordered alloys and semimetals, every crystal of over 24 atoms, and those with Pr, Nd or a noble gas.", "properties": {"valence offset": {"bar": "missed, with a mean error in a change of 0.92 eV, against a bar of 0.35 and 1.76 for predicting no change", "least_change_taken_as_resolved": "0.95 eV"}, "conduction offset": {"bar": "missed, with a mean error in a change of 0.70 eV, against a bar of 0.35 and 1.42 for predicting no change", "least_change_taken_as_resolved": "0.95 eV"}}}, "known_limit": "Our DFT code often warns that a k-mesh, which is shifted off Γ, lacks the crystal's symmetry. For 107 bulk crystals with that warning, the HSE06 gaps were within 0.1 eV of VASP's. Its effect on the slabs is untested.", "warnings": ["Nothing tests how far the two crystals would react in time, or whether this interface could be grown. Other faces, endings or oxygen contents can give very different values."], "caution": "Some of these results are doubtful; see the notes after them.", "substrate": {"formula": "SnO2", "space_group": "P4_2/mnm", "lattice_lengths_A": [4.752, 4.752, 3.205], "face": "(101)", "cells_in_the_ending": 1, "outer_planes_before_relaxing": "O₂, Sn₂ at 0.8 Å, O₂ at 1.6 Å, O₂ at 2.7 Å", "on_the_relaxed_bare_face": "each element's outermost atom lies at a depth of 0.0 Å for O and 0.9 Å for Sn", "hse06_gap_eV": 2.85, "r2scan_rvv10_gap_without_spin_orbit_coupling_eV": 1.75, "spin_orbit_coupling_included": true, "bare_ionisation_energy_eV": 8.7, "bare_electron_affinity_eV": 5.85}, "film": {"formula": "La4Ti3O12", "space_group": "R-3", "lattice_lengths_A": [5.55, 5.55, 26.082], "face": "(0001)", "cells_in_the_ending": 1, "outer_planes_before_relaxing": "La, O₃ at 0.3 Å, Ti at 1.1 Å, LaO₃ at 2.4 Å", "on_the_relaxed_bare_face": "each element's outermost atom lies at a depth of 0.0 Å for O, 0.0 Å for La and 0.8 Å for Ti", "note": "The lattice lengths are the unstrained crystal's, and the bare levels the strained film's.", "hse06_gap_eV": 4.5, "r2scan_rvv10_gap_without_spin_orbit_coupling_eV": 3.38, "spin_orbit_coupling_included": true, "bare_ionisation_energy_eV": 6.25, "bare_electron_affinity_eV": 1.76}, "fit": "2 cells of La₄Ti₃O₁₂(0001) on 2 of SnO₂(101), with [1-210] along [10-1], in 54.5 Å² and 198 atoms; the film is strained by +3.3% and −1.1% in the plane and −0.5% along its normal", "values": {"valence_offset_eV": 0.9, "conduction_offset_eV": 2.54, "work_of_separation_J_per_m2": 1.25, "shortest_distance_across_A": 2.05, "interface_dipole_eV": -1.55, "alignment": "staggered (type II), with the lower conduction edge in SnO₂ and the higher valence edge in La₄Ti₃O₁₂"}, "standard_errors": {}, "definitions": {"valence_offset_eV": "The film's valence edge less the substrate's.", "conduction_offset_eV": "The film's conduction edge less the substrate's.", "work_of_separation_J_per_m2": "The energy to part the interface into two relaxed slabs, with the film still strained.", "shortest_distance_across_A": "The shortest distance between an atom of the substrate and one of the film.", "interface_dipole_eV": "How far joining raises the film's levels against the substrate's, from where a common vacuum level puts them."}, "search": ["the learned potential PET-MAD, with D3's dispersion, relaxed 32 placings, and has a work of separation of 1.40 J/m² for this one", "SnO₂ ends, before relaxing and in one cell of its face, in O₂, Sn₂ at 0.8 Å, O₂ at 1.6 Å, O₂ at 2.7 Å", "La₄Ti₃O₁₂ ends, before relaxing and in one cell of its face, in La, O₃ at 0.3 Å, Ti at 1.1 Å, LaO₃ at 2.4 Å"], "other_endings": [], "bonding": "shortest distance across 2.05 Å (O–Sn, the film's atom first); contacts within 1.17 times their covalent radii and 0.7 Å of both atoms' shortest: O–Sn 1.8 per nm² at 2.05 Å, La–O 7.3 per nm² at 2.46–2.63 Å", "structure": {"cell_A": [[0.0, 5.732, 0.0], [-9.504, 0.0, 0.0], [0.0, 0.0, 57.6]], "symbols": "O O Sn Sn O O O O Sn Sn O O O O Sn Sn O O O O Sn Sn O O O O Sn Sn O O O O Sn Sn O O O O Sn Sn O O O O Sn Sn O O O O Sn Sn O O O O Sn Sn O O O O Sn Sn O O O O Sn Sn O O O O Sn Sn O O O O Sn Sn O O La O O O Ti La O O O Ti O O O La Ti O O O La La O O O Ti La O O O Ti O O O La Ti O O O La La O O O Ti La O O O Ti O O O La Ti O O O La La O O O Ti La O O O Ti O O O La Ti O O O La La O O O Ti La O O O Ti O O O La Ti O O O La La O O O Ti La O O O Ti O O O La Ti O O O La", "substrate_atoms": 84, "positions_from_the_learned_potential_A": [[-3.26, 3.85, 7.02], [-3.88, 0.99, 7.02], [-4.57, 5.09, 7.89], [-2.56, 2.23, 7.89], [-1.47, 0.51, 8.59], [-0.91, 3.38, 8.59], [-3.3, 2.03, 9.77], [-3.83, 4.89, 9.78], [-4.78, 3.22, 10.5], [-2.34, 0.36, 10.5], [-1.45, 4.43, 11.32], [-0.93, 1.57, 11.32], [-3.3, 0.23, 12.35], [-3.83, 3.1, 12.35], [-4.75, 1.44, 13.16], [-2.38, 4.3, 13.16], [-1.45, 2.64, 13.97], [-0.92, 5.51, 13.97], [-3.3, 4.17, 15.0], [-3.83, 1.31, 15.0], [-4.75, 5.38, 15.82], [-2.38, 2.51, 15.82], [-1.45, 0.85, 16.63], [-0.92, 3.71, 16.63], [-3.3, 2.38, 17.66], [-3.83, 5.25, 17.66], [-4.75, 3.58, 18.47], [-2.38, 0.72, 18.47], [-1.45, 4.79, 19.29], [-0.92, 1.92, 19.29], [-3.26, 0.57, 20.35], [-3.82, 3.46, 20.32], [-4.7, 1.79, 21.08], [-2.35, 4.62, 21.12], [-1.48, 2.97, 21.98], [-0.89, 0.09, 21.9], [-3.26, 4.55, 23.03], [-3.85, 1.66, 23.0], [-4.84, 5.67, 23.62], [-2.39, 2.84, 23.88], [-1.3, 1.25, 24.59], [-0.82, 3.98, 24.62], [-8.01, 3.85, 7.02], [-8.63, 0.99, 7.02], [-9.32, 5.09, 7.89], [-7.31, 2.23, 7.89], [-6.22, 0.51, 8.59], [-5.66, 3.38, 8.59], [-8.05, 2.03, 9.77], [-8.58, 4.89, 9.78], [-0.03, 3.22, 10.5], [-7.1, 0.36, 10.5], [-6.2, 4.43, 11.32], [-5.68, 1.57, 11.32], [-8.05, 0.23, 12.35], [-8.58, 3.1, 12.35], [0.0, 1.44, 13.16], [-7.13, 4.3, 13.16], [-6.2, 2.64, 13.97], [-5.68, 5.51, 13.97], [-8.05, 4.17, 15.0], [-8.58, 1.31, 15.0], [0.0, 5.38, 15.82], [-7.13, 2.51, 15.82], [-6.2, 0.85, 16.63], [-5.68, 3.71, 16.63], [-8.05, 2.38, 17.66], [-8.58, 5.25, 17.66], [0.0, 3.58, 18.47], [-7.13, 0.72, 18.47], [-6.2, 4.79, 19.29], [-5.68, 1.92, 19.29], [-8.06, 0.59, 20.33], [-8.61, 3.46, 20.35], [-0.01, 1.79, 21.15], [-7.17, 4.66, 21.11], [-6.15, 3.02, 21.88], [-5.7, 0.16, 21.83], [-8.01, 4.47, 23.06], [-8.51, 1.59, 23.04], [-0.11, 5.61, 23.74], [-6.94, 2.74, 23.71], [-6.14, 1.14, 24.62], [-5.71, 4.13, 24.57], [-7.53, 2.63, 50.56], [-0.77, 4.31, 50.52], [-9.48, 1.35, 50.58], [-7.5, 4.98, 50.52], [-9.09, 5.49, 49.77], [-5.91, 5.46, 48.66], [-7.93, 1.05, 48.47], [-8.57, 3.79, 48.44], [-5.9, 3.0, 48.41], [-7.48, 2.6, 47.3], [-7.01, 4.17, 46.24], [-6.41, 1.35, 46.27], [-9.07, 2.22, 46.28], [-9.06, 5.47, 46.17], [-5.89, 5.45, 44.98], [-0.02, 3.84, 44.18], [-0.64, 0.97, 44.17], [-7.52, 0.13, 44.19], [-7.49, 2.57, 43.88], [-9.05, 5.48, 42.19], [-7.02, 4.21, 41.89], [-6.39, 1.35, 41.89], [-9.02, 2.19, 41.87], [-1.14, 2.6, 41.08], [-7.47, 2.58, 39.9], [-0.06, 3.87, 39.79], [-0.62, 0.98, 39.78], [-7.46, 0.08, 39.77], [-9.06, 5.46, 38.71], [-8.56, 1.31, 37.62], [-7.99, 4.2, 37.64], [-1.15, 5.11, 37.64], [-1.14, 2.61, 37.52], [-7.48, 2.58, 36.34], [-6.35, 3.84, 35.53], [-6.98, 0.97, 35.52], [-9.11, 3.0, 35.54], [-9.07, 5.44, 35.23], [-5.88, 5.48, 33.54], [-8.61, 1.34, 33.24], [-7.98, 4.22, 33.24], [-1.1, 5.05, 33.23], [-7.48, 2.6, 32.43], [-9.02, 5.47, 31.24], [-6.47, 3.85, 31.12], [-7.04, 1.09, 31.1], [-9.26, 2.95, 31.33], [-1.09, 2.64, 30.05], [-0.51, 4.24, 29.17], [-9.47, 1.43, 29.11], [-7.41, 5.19, 29.0], [-7.28, 2.58, 28.85], [-9.07, 5.42, 27.79], [-8.15, 0.99, 26.85], [-8.4, 3.93, 26.92], [-5.78, 2.89, 27.04], [-0.76, 2.43, 26.63], [-2.78, 5.5, 50.56], [-5.52, 1.44, 50.52], [-4.73, 4.22, 50.58], [-2.75, 2.11, 50.52], [-4.34, 2.62, 49.77], [-1.16, 2.59, 48.66], [-3.18, 3.91, 48.47], [-3.82, 0.93, 48.44], [-1.15, 0.13, 48.41], [-2.73, 5.46, 47.3], [-2.26, 1.3, 46.24], [-1.65, 4.21, 46.27], [-4.32, 5.09, 46.28], [-4.31, 2.61, 46.17], [-1.14, 2.58, 44.98], [-4.77, 0.98, 44.18], [-5.39, 3.83, 44.17], [-2.77, 3.0, 44.19], [-2.74, 5.44, 43.88], [-4.3, 2.61, 42.19], [-2.27, 1.34, 41.89], [-1.64, 4.22, 41.89], [-4.26, 5.05, 41.87], [-5.9, 5.47, 41.08], [-2.72, 5.44, 39.9], [-4.81, 1.01, 39.79], [-5.38, 3.84, 39.78], [-2.71, 2.95, 39.77], [-4.31, 2.59, 38.71], [-3.81, 4.18, 37.62], [-3.24, 1.34, 37.64], [-5.9, 2.24, 37.64], [-5.9, 5.47, 37.52], [-2.72, 5.45, 36.34], [-1.6, 0.98, 35.53], [-2.22, 3.83, 35.52], [-4.35, 0.13, 35.54], [-4.32, 2.57, 35.23], [-1.13, 2.61, 33.54], [-3.85, 4.21, 33.24], [-3.23, 1.35, 33.24], [-5.85, 2.19, 33.23], [-2.73, 5.47, 32.43], [-4.35, 2.57, 31.24], [-1.8, 0.97, 31.0], [-2.34, 3.85, 31.05], [-4.45, 0.09, 31.34], [-5.81, 5.48, 30.05], [-5.19, 1.33, 29.11], [-4.77, 4.33, 29.03], [-2.56, 2.36, 28.54], [-2.71, 5.49, 28.89], [-4.11, 2.26, 27.28], [-3.11, 2.96, 25.83], [-4.05, 0.53, 26.83], [-1.2, 0.02, 27.14], [-6.16, 5.28, 26.67]], "relaxed_positions_A": [[-3.26, 3.85, 7.02], [-3.88, 0.99, 7.02], [-4.57, 5.09, 7.89], [-2.56, 2.23, 7.89], [-1.47, 0.51, 8.59], [-0.91, 3.38, 8.59], [-3.3, 2.03, 9.77], [-3.83, 4.89, 9.78], [-4.78, 3.22, 10.5], [-2.34, 0.36, 10.5], [-1.45, 4.43, 11.32], [-0.93, 1.57, 11.32], [-3.3, 0.23, 12.35], [-3.83, 3.1, 12.35], [-4.75, 1.44, 13.16], [-2.38, 4.3, 13.16], [-1.45, 2.64, 13.97], [-0.92, 5.51, 13.97], [-3.3, 4.17, 15.0], [-3.83, 1.31, 15.0], [-4.75, 5.38, 15.82], [-2.38, 2.51, 15.82], [-1.45, 0.85, 16.63], [-0.92, 3.71, 16.63], [-3.3, 2.38, 17.66], [-3.83, 5.25, 17.66], [-4.75, 3.58, 18.47], [-2.38, 0.72, 18.47], [-1.45, 4.79, 19.29], [-0.92, 1.92, 19.29], [-3.28, 0.58, 20.32], [-3.82, 3.46, 20.31], [-4.71, 1.8, 21.1], [-2.36, 4.64, 21.13], [-1.5, 2.97, 21.95], [-0.88, 0.09, 21.89], [-3.27, 4.57, 23.01], [-3.85, 1.68, 22.99], [-4.81, 5.7, 23.65], [-2.39, 2.86, 23.88], [-1.33, 1.25, 24.55], [-0.82, 3.98, 24.57], [-8.01, 3.85, 7.02], [-8.63, 0.99, 7.02], [-9.32, 5.09, 7.89], [-7.31, 2.23, 7.89], [-6.22, 0.51, 8.59], [-5.66, 3.38, 8.59], [-8.05, 2.03, 9.77], [-8.58, 4.89, 9.78], [-0.03, 3.22, 10.5], [-7.1, 0.36, 10.5], [-6.2, 4.43, 11.32], [-5.68, 1.57, 11.32], [-8.05, 0.23, 12.35], [-8.58, 3.1, 12.35], [0.0, 1.44, 13.16], [-7.13, 4.3, 13.16], [-6.2, 2.64, 13.97], [-5.68, 5.51, 13.97], [-8.05, 4.17, 15.0], [-8.58, 1.31, 15.0], [0.0, 5.38, 15.82], [-7.13, 2.51, 15.82], [-6.2, 0.85, 16.63], [-5.68, 3.71, 16.63], [-8.05, 2.38, 17.66], [-8.58, 5.25, 17.66], [0.0, 3.58, 18.47], [-7.13, 0.72, 18.47], [-6.2, 4.79, 19.29], [-5.68, 1.92, 19.29], [-8.07, 0.6, 20.32], [-8.6, 3.46, 20.34], [-0.01, 1.81, 21.17], [-7.16, 4.67, 21.13], [-6.17, 3.01, 21.88], [-5.67, 0.14, 21.84], [-8.01, 4.49, 23.04], [-8.52, 1.61, 23.02], [-0.11, 5.63, 23.76], [-6.96, 2.76, 23.74], [-6.17, 1.14, 24.57], [-5.7, 4.14, 24.54], [-7.54, 2.62, 50.5], [-0.78, 4.29, 50.46], [-9.49, 1.34, 50.52], [-7.51, 4.96, 50.46], [-9.1, 5.48, 49.71], [-5.92, 5.44, 48.6], [-7.94, 1.04, 48.41], [-8.58, 3.78, 48.38], [-5.91, 2.99, 48.35], [-7.49, 2.59, 47.24], [-7.02, 4.15, 46.18], [-6.42, 1.33, 46.21], [-9.08, 2.21, 46.22], [-9.07, 5.46, 46.11], [-5.9, 5.44, 44.92], [-0.03, 3.83, 44.12], [-0.65, 0.96, 44.11], [-7.53, 0.12, 44.13], [-7.5, 2.56, 43.82], [-9.06, 5.47, 42.13], [-7.03, 4.2, 41.83], [-6.4, 1.34, 41.83], [-9.03, 2.17, 41.82], [-1.15, 2.59, 41.02], [-7.48, 2.56, 39.84], [-0.07, 3.86, 39.73], [-0.63, 0.96, 39.72], [-7.47, 0.07, 39.71], [-9.07, 5.45, 38.65], [-8.57, 1.3, 37.56], [-8.0, 4.19, 37.58], [-1.16, 5.09, 37.58], [-1.15, 2.6, 37.46], [-7.49, 2.57, 36.28], [-6.36, 3.83, 35.47], [-6.99, 0.96, 35.46], [-9.12, 2.99, 35.48], [-9.08, 5.43, 35.17], [-5.89, 5.47, 33.48], [-8.62, 1.33, 33.18], [-7.99, 4.21, 33.19], [-1.11, 5.04, 33.17], [-7.49, 2.59, 32.37], [-9.03, 5.45, 31.19], [-6.48, 3.85, 31.04], [-7.02, 1.08, 31.02], [-9.22, 2.93, 31.21], [-1.1, 2.61, 30.01], [-0.54, 4.2, 29.06], [-9.49, 1.41, 28.99], [-7.44, 5.19, 28.92], [-7.3, 2.58, 28.81], [-9.11, 5.41, 27.7], [-8.21, 0.95, 26.69], [-8.42, 3.91, 26.84], [-5.82, 2.85, 26.94], [-0.79, 2.43, 26.65], [-2.79, 5.49, 50.5], [-5.53, 1.43, 50.46], [-4.74, 4.2, 50.52], [-2.76, 2.1, 50.46], [-4.35, 2.61, 49.71], [-1.17, 2.58, 48.6], [-3.19, 3.9, 48.41], [-3.83, 0.92, 48.38], [-1.16, 0.12, 48.35], [-2.74, 5.45, 47.24], [-2.27, 1.29, 46.18], [-1.66, 4.2, 46.21], [-4.33, 5.07, 46.22], [-4.32, 2.6, 46.11], [-1.15, 2.57, 44.92], [-4.78, 0.97, 44.12], [-5.4, 3.82, 44.11], [-2.78, 2.99, 44.13], [-2.75, 5.43, 43.82], [-4.31, 2.6, 42.13], [-2.28, 1.33, 41.83], [-1.65, 4.21, 41.83], [-4.27, 5.04, 41.82], [-5.91, 5.46, 41.02], [-2.73, 5.43, 39.84], [-4.82, 0.99, 39.73], [-5.39, 3.83, 39.72], [-2.72, 2.94, 39.71], [-4.32, 2.58, 38.65], [-3.82, 4.17, 37.56], [-3.25, 1.33, 37.58], [-5.91, 2.23, 37.58], [-5.91, 5.46, 37.46], [-2.73, 5.44, 36.28], [-1.61, 0.97, 35.47], [-2.23, 3.82, 35.46], [-4.36, 0.12, 35.48], [-4.33, 2.56, 35.17], [-1.14, 2.6, 33.48], [-3.86, 4.2, 33.18], [-3.24, 1.34, 33.19], [-5.86, 2.17, 33.17], [-2.74, 5.46, 32.37], [-4.35, 2.55, 31.19], [-1.79, 0.97, 30.94], [-2.33, 3.82, 30.99], [-4.41, 0.06, 31.21], [-5.83, 5.46, 29.98], [-5.22, 1.29, 28.99], [-4.81, 4.31, 28.92], [-2.61, 2.33, 28.5], [-2.73, 5.46, 28.85], [-4.15, 2.24, 27.22], [-3.13, 2.98, 25.79], [-4.07, 0.53, 26.67], [-1.25, -0.01, 27.06], [-6.18, 5.27, 26.67]], "largest_force_eV_per_A": 0.069}, "notes_on_the_results": {"warnings": ["The joined cell has rearranged, moving an atom of O in La₄Ti₃O₁₂ by 1.3 Å, and another search could end elsewhere."]}, "run_times": ["structure search with the learned potential PET-MAD and D3 (198 atoms): 696 s on 16 vCPUs (AMD EPYC).", "r²SCAN+rVV10 potentials and edges of a bulk crystal in our DFT code, 2 runs (6 to 19 atoms): 6 to 8 s each on 16 vCPUs (AMD EPYC, Intel Xeon).", "HSE06 band edges of a bulk crystal in our DFT code (6 atoms): 5 s on 16 vCPUs (AMD EPYC).", "HSE06 band edges of a bulk crystal in our DFT code (19 atoms): 15 s on 60 vCPUs (AMD EPYC).", "r²SCAN+rVV10 relaxation of a slab in our DFT code, 3 runs (84 to 198 atoms): 94 to 1,006 s each on 16 vCPUs (AMD EPYC, Intel Xeon).", "r²SCAN+rVV10 single point of a slab in our DFT code, 3 runs (84 to 198 atoms): 37 to 406 s each on 16 vCPUs (AMD EPYC)."]}